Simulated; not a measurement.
{"formula": "Fr4Pb3F10", "space_group": "I4/mmm", "property": "Bader charges", "method": {"name": "r²SCAN, with Bader's analysis of the density", "program": "our DFT code", "known_error": "In our tests on over 100 crystals, our DFT code's and VASP's mean charges of an element differed by 0.01 e in the median, and by about 0.3 e at most, in perchlorates, where our DFT code's match a calculation with all the electrons."}, "notes": ["A Bader charge is not an oxidation state: in a salt it's usually smaller, and in an alloy it also counts how the atoms share the space.", "Our own script averages the atoms' charges, and gives any maximum of the density on a bond between two like atoms of a non-metal or metalloid to those atoms.", "The values leave out spin–orbit coupling.", "The remaining notes are on the crystal's structure and ground state.", "Nearly all the compounds of Fr from which the hull is built are copies of like elements' compounds, so a missing competing phase is likelier than usual.", "Without spin–orbit coupling, the gap in r²SCAN of a halide of Tl or Pb is typically about 10% too narrow.", "With spin–orbit coupling a gap in r²SCAN is usually too narrow, so it needn't be nearer the real one than the gap without."], "structure": {"cell": {"a": 4.853, "c": 34.689}, "sites": [["Fr", "4e", 0, 0, 0.2956], ["Fr", "4e", 0, 0, 0.4306], ["Pb", "2a", 0, 0, 0], ["Pb", "4e", 0, 0, 0.1412], ["F", "4c", 0, 0.5, 0], ["F", "4e", 0, 0, 0.0699], ["F", "4e", 0, 0, 0.21], ["F", "8g", 0, 0.5, 0.1414]], "relaxed_in": "r²SCAN", "starting_structure": "a guess, made by putting other elements into another crystal's structure, with its cell estimated from like compounds, by learned potentials and a fit to DFT's volumes"}, "values": {"mean_charges_e": {"Fr": 0.93, "Pb": 1.57, "F": -0.84}, "mean_basin_volumes_Å3": {"Fr": 41.5, "Pb": 20.9, "F": 17.7}}, "ground_state": {"method": "r²SCAN", "program": "our DFT code", "energy_above_hull_meV_per_atom": 1, "magnetic_order": "none"}, "run_times": {"this_property": ["Our DFT code, r²SCAN single point with Bader charges (17 atoms, 128 k-points): 34 s on 4 vCPUs (Intel Xeon)."]}}